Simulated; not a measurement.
{"material": "amorphous Si₅₁Y₃₉Ti₁₀ oxynitride with 37% N", "family": "silicate, aluminate and oxynitride glasses", "design": {"Al": 0, "Mg": 0, "Sr": 0, "La": 0, "Y": 39, "Sc": 0, "Ta": 0, "Ti": 10, "nitrogen": 37}, "nominal_atomic_percent": {"Si": 20.21, "Y": 15.46, "Ti": 3.96, "O": 38.03, "N": 22.34}, "method": "One small cell of this glass, which a learned potential quenched from the melt. r²SCAN in the DFT code relaxed the atoms without spin, in a cell whose volume the potential had set, and HSE06 was run on the result. A gap lies between a cell's highest filled and lowest empty levels at Γ, so tail and defect states count. The formation energy is from the elements' crystals and O₂ and N₂ molecules, with no correction. The quench is many orders of magnitude faster than any real melt's, and the glass has no hydrogen or pores, so a deposited film may be denser or lighter. This composition may crystallise, unmix or lose nitrogen when it is really melted.", "check_against_measurements": "None of these values has been checked against measurements.", "atoms_in_the_cell": {"N": 18, "O": 29, "Si": 16, "Ti": 3, "Y": 12}, "shows_crystalline_order": false, "formation_energy_ev_per_atom": -2.507, "r2scan_gap_ev": 2.22, "hse06_gap_ev": 3.27, "relaxation": {"converged": true, "steps": 7, "energy_change_ev": -0.216, "largest_force_left_ev_per_angstrom": 0.045}, "structure_from_the_learned_potential": {"cubic_cell_side_angstrom": 10.05, "positions_angstrom": {"N": [[9.092, 9.636, 6.198], [3.386, 8.607, 0.61], [1.798, 5.855, 5.233], [3.522, 0.905, 4.777], [9.612, 1.901, 7.546], [2.448, 7.146, 2.65], [5.921, 3.321, 5.236], [3.414, 4.007, 2.785], [4.374, 0.636, 9.024], [0.785, 1.418, 3.969], [0.665, 7.411, 7.206], [5.911, 9.663, 0.931], [3.66, 7.685, 6.785], [7.334, 1.256, 8.936], [6.442, 7.89, 8.649], [2.285, 3.159, 5.893], [0.109, 9.532, 8.81], [0.5, 8.188, 4.43]], "O": [[5.748, 5.662, 6.658], [2.713, 5.457, 7.774], [5.646, 6.545, 4.018], [5.952, 9.87, 6.76], [9.964, 3.189, 2.172], [8.944, 6.866, 9.323], [7.218, 6.996, 1.298], [6.684, 5.377, 9.353], [8.107, 8.752, 3.311], [0.247, 4.488, 7.227], [8.303, 7.073, 5.561], [4.375, 5.896, 0.776], [0.894, 9.282, 1.837], [7.163, 4.171, 2.831], [5.389, 9.347, 3.577], [10.042, 6.056, 2.876], [1.109, 7.279, 0.09], [8.645, 0.706, 1.963], [9.939, 3.959, 4.724], [5.958, 1.639, 3.154], [8.193, 2.179, 4.228], [1.633, 0.584, 6.568], [1.568, 1.955, 9.935], [7.663, 3.692, 7.241], [5.113, 3.498, 7.856], [4.29, 3.358, 0.276], [2.095, 4.504, 0.462], [3.774, 0.831, 1.989], [9.051, 3.682, 9.498]], "Si": [[9.206, 3.469, 7.877], [4.543, 0.709, 3.496], [0.188, 7.856, 8.83], [1.231, 6.776, 3.765], [4.227, 10.03, 0.54], [3.598, 4.548, 1.216], [0.115, 0.326, 7.31], [9.703, 2.701, 3.713], [9.621, 8.032, 5.89], [2.24, 6.725, 6.773], [1.965, 8.1, 1.306], [1.08, 4.337, 5.788], [6.751, 2.986, 3.821], [7.311, 6.852, 9.701], [2.034, 1.602, 5.224], [6.121, 4.088, 6.712]], "Ti": [[9.87, 9.614, 3.302], [7.026, 9.979, 2.379], [6.204, 9.871, 8.924]], "Y": [[2.073, 2.347, 1.928], [0.096, 5.17, 0.81], [4.626, 6.369, 8.608], [6.397, 3.238, 9.667], [6.186, 7.736, 5.99], [4.058, 4.836, 4.616], [3.739, 9.875, 6.933], [7.829, 6.327, 3.358], [4.79, 7.528, 2.178], [7.561, 1.301, 6.49], [9.517, 1.294, 9.992], [2.821, 3.195, 8.555]]}}, "structure_relaxed_by_dft": {"cubic_cell_side_angstrom": 10.05, "positions_angstrom": {"N": [[9.09, 9.611, 6.193], [3.359, 8.651, 0.652], [1.798, 5.839, 5.233], [3.519, 0.949, 4.762], [9.612, 1.892, 7.507], [2.463, 7.118, 2.663], [5.921, 3.356, 5.207], [3.479, 4.011, 2.785], [4.347, 0.658, 9.026], [0.772, 1.428, 3.976], [0.682, 7.419, 7.211], [5.9, 9.652, 0.93], [3.667, 7.654, 6.763], [7.334, 1.222, 8.922], [6.407, 7.881, 8.682], [2.254, 3.153, 5.903], [0.148, 9.542, 8.789], [0.501, 8.162, 4.439]], "O": [[5.733, 5.631, 6.66], [2.701, 5.435, 7.792], [5.652, 6.578, 4.04], [5.934, 9.852, 6.799], [9.969, 3.195, 2.164], [8.956, 6.888, 9.333], [7.217, 6.971, 1.291], [6.705, 5.355, 9.36], [8.092, 8.777, 3.307], [0.204, 4.516, 7.202], [8.315, 7.038, 5.558], [4.373, 5.936, 0.768], [0.845, 9.215, 1.912], [7.15, 4.184, 2.794], [5.381, 9.397, 3.573], [10.041, 6.039, 2.874], [1.13, 7.277, 0.1], [8.587, 0.765, 1.905], [9.933, 3.968, 4.7], [5.95, 1.684, 3.117], [8.18, 2.201, 4.217], [1.636, 0.559, 6.532], [1.589, 1.958, 9.954], [7.664, 3.651, 7.232], [5.143, 3.454, 7.833], [4.316, 3.404, 0.274], [2.105, 4.485, 0.529], [3.776, 0.886, 1.982], [9.063, 3.669, 9.475]], "Si": [[9.207, 3.464, 7.853], [4.536, 0.744, 3.487], [0.211, 7.868, 8.844], [1.235, 6.746, 3.757], [4.212, 0.012, 0.551], [3.634, 4.584, 1.227], [0.136, 0.318, 7.28], [9.693, 2.704, 3.702], [9.619, 8.003, 5.904], [2.246, 6.696, 6.785], [1.968, 8.089, 1.346], [1.055, 4.331, 5.78], [6.752, 3.011, 3.802], [7.312, 6.844, 9.69], [2.024, 1.607, 5.211], [6.139, 4.074, 6.697]], "Ti": [[9.862, 9.584, 3.374], [7.016, 10.035, 2.358], [6.167, 9.881, 8.897]], "Y": [[2.079, 2.388, 1.956], [0.109, 5.171, 0.808], [4.643, 6.334, 8.607], [6.415, 3.201, 9.645], [6.197, 7.709, 6.05], [4.062, 4.88, 4.632], [3.709, 9.834, 6.931], [7.809, 6.333, 3.35], [4.829, 7.569, 2.16], [7.563, 1.264, 6.508], [9.515, 1.294, 9.98], [2.859, 3.138, 8.597]]}}, "run_times": ["a learned potential's quench at 7 K/ps in LAMMPS, 4 melts to a run, 4 runs (399 to 401 atoms): 3,948 to 4,021 s each on 4 vCPUs (AMD EPYC).", "a learned potential's quench of 6 small cells in LAMMPS (81 atoms): 210 s on 4 vCPUs (AMD EPYC).", "r²SCAN relaxation, 6 runs (78 to 83 atoms): 50 to 83 s each on 16 vCPUs (Intel Xeon).", "r²SCAN single point, 6 runs (78 to 83 atoms): 6 to 14 s each on 16 vCPUs (Intel Xeon).", "HSE06 single point, 6 runs (78 to 83 atoms): 15 to 43 s each on 16 vCPUs (Intel Xeon)."]}